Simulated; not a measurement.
{"formula": "Tl3AtBr2", "space_group": "Immm", "property": "Bader charges", "method": {"name": "r²SCAN+rVV10, with Bader's analysis of the density", "program": "our DFT code", "known_error": "In our tests on over 100 crystals, our DFT code's and VASP's mean charges of an element differed by 0.01 e in the median, and by about 0.3 e at most, in perchlorates, where our DFT code's match a calculation with all the electrons."}, "notes": ["A Bader charge is not an oxidation state: in a salt it's usually smaller, and in an alloy it also counts how the atoms share the space.", "Our own script averages the atoms' charges, and gives any maximum of the density on a bond between two like atoms of a non-metal or metalloid to those atoms.", "The values leave out spin–orbit coupling.", "The remaining notes are on the crystal's structure and ground state.", "Nearly all the compounds of At from which the hull is built are copies of like elements' compounds, so a missing competing phase is likelier than usual.", "Spin–orbit coupling, left out unless a result names it, is strong in At. In our r²SCAN tests it raised four astatides' formation energies by 0.2 eV per At atom, lowered KAtF₄'s by as much, and narrowed the astatides' gaps by up to 0.9 eV.", "Without spin–orbit coupling, the gap in r²SCAN+rVV10 of a halide of Tl or Pb is typically about 10% too narrow.", "With spin–orbit coupling a gap in r²SCAN+rVV10 is usually too narrow, so it needn't be nearer the real one than the gap without."], "values": {"mean_charges_e": {"Tl": 0.62, "At": -0.5, "Br": -0.68}, "mean_basin_volumes_Å3": {"Tl": 33.5, "At": 52.1, "Br": 39.7}}, "structure": {"cell": {"a": 4.795, "b": 6.797, "c": 14.227}, "sites": [["Tl", "2a", 0, 0, 0], ["Tl", "4i", 0, 0, 0.3183], ["At", "2d", 0.5, 0, 0.5], ["Br", "4j", 0.5, 0, 0.1618]], "relaxed_in": "r²SCAN+rVV10", "starting_structure": "a guess, made by putting other elements into another crystal's structure, with its cell estimated from like compounds, by learned potentials and a fit to DFT's volumes"}, "ground_state": {"method": "r²SCAN+rVV10", "program": "our DFT code", "energy_above_hull_meV_per_atom": 40, "magnetic_order": "none"}, "run_times": {"this_property": ["Our DFT code, r²SCAN+rVV10 single point with Bader charges (6 atoms, 160 k-points): 38 s on 4 vCPUs (Intel Xeon)."]}}